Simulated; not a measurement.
{"series": "Local modes of Mg_Si–V_Si in 4H-SiC, by charge", "what_changes": "the charge", "about": "These values are gathered from the members' own records, and the series may have further members that aren't given here. A pair of members is compared in the methods that have both. The methods disagree on it if two put it in opposite orders, each by more than any stated margin, and it's otherwise too close to tell if one is within that margin. Signs are counted likewise. A percentage is null where the mean size is within the margin. Agreement between methods doesn't show that they're right.", "quantities": [{"quantity": "the harmonic wavenumber of the highest local vibrational mode of the defect's light atoms and their neighbours, in cm⁻¹", "methods_and_checks": ["Plane-wave PAW DFT in VASP, by finite displacements, in cells of 64 to 224 sites. Each method relaxes the defect itself, on one fixed lattice. A mode counts as local only outside the host's phonon bands, so a defect with none may still vibrate faster than one whose mode lies in a gap between them. Another method's value is for the mode that is highest in r²SCAN, though it may not be that method's own highest. It's r²SCAN's value times their ratio, which may be from a smaller cell or fewer k-points. A small v is a vacancy. For modes of heavier atoms, r²SCAN passed a check against 45 measured lines in semiconductors, with none in an oxide. It found no mode for one. Its harmonic values of the rest were 2.0% off on average and 9% at worst, and its changes between defects in one host were 8% off, with the right sign in 269 of the 270 that were over 3%. HSE06 was about 2% off, and PBEsol and RPBE 3 to 4% too low."], "members": [{"member": "-2", "note": "In r²SCAN it lies in the gap between the host's phonon bands, from 627 to 740 cm⁻¹. It's mostly a motion of the atoms about the light ones.", "r²SCAN": 707.0, "HSE06": 707.0, "PBEsol": 690.0, "RPBE": 696.0}, {"member": "-1", "note": "In r²SCAN it lies 1% above the host's phonon bands, but so near them that the longest longitudinal optical waves, which the cell lacks, may reach it. It's mostly a motion of the atoms about the light ones. Its form may be metastable in r²SCAN.", "r²SCAN": 968.0, "HSE06": 976.0, "PBEsol": 952.0, "RPBE": 958.0}, {"member": "0", "note": "In r²SCAN it lies in the gap between the host's phonon bands, from 627 to 740 cm⁻¹. It's mostly a motion of the atoms about the light ones. A small gap between its levels may soften it.", "r²SCAN": 705.0, "HSE06": 719.0, "RPBE": 691.0}, {"member": "+1", "note": "In r²SCAN it lies in the gap between the host's phonon bands, from 627 to 740 cm⁻¹. It's mostly a motion of the atoms about the light ones.", "r²SCAN": 668.0, "HSE06": 664.0, "PBEsol": 653.0, "RPBE": 660.0}], "agreement": {"margin": 10.0, "all methods": {"on_each_member's_sign": {"agree": 4, "disagree": 0}, "on_each_pair's_order": {"agree": 5, "disagree": 0, "too_close_to_tell": 1}}, "HSE06 against r²SCAN": {"on_each_member's_sign": {"agree": 4, "disagree": 0}, "on_each_pair's_order": {"agree": 5, "disagree": 0, "too_close_to_tell": 1}, "mean_difference": 4.5, "mean_absolute_difference_as_percent_of_the_mean_size": 0.9, "mean_absolute_difference_in_changes_between_members_as_percent_of_their_mean_size": 6.9}, "RPBE against r²SCAN": {"on_each_member's_sign": {"agree": 4, "disagree": 0}, "on_each_pair's_order": {"agree": 5, "disagree": 0, "too_close_to_tell": 1}, "mean_difference": -10.8, "mean_absolute_difference_as_percent_of_the_mean_size": 1.4, "mean_absolute_difference_in_changes_between_members_as_percent_of_their_mean_size": 2.1}, "PBEsol against r²SCAN": {"on_each_member's_sign": {"agree": 3, "disagree": 0}, "on_each_pair's_order": {"agree": 3, "disagree": 0}, "mean_difference": -16.0, "mean_absolute_difference_as_percent_of_the_mean_size": 2.0, "mean_absolute_difference_in_changes_between_members_as_percent_of_their_mean_size": 0.7}}}]}